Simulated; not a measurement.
{"formula": "Ra6Ru3O12Cl2", "space_group": "P-3m1", "property": "magnetic ground state among collinear orders", "method": {"name": "r²SCAN", "program": "dft", "known_error": "On insulators without a U in our tests, it told rightly whether a magnet has a net moment or is an antiferromagnet in 124 of 135, missed measured ordered moments by 0.4 μB on average, and gave an order to 9 of 22 that really have none."}, "notes": ["The moments are spins alone, and a site's is that within a sphere whose radius is about 0.4 of its atom's shortest bond. That holds only a third to three quarters of a 4d or 5d ion's spin.", "A label such as Ru1 counts that element's sites, in the structure's order.", "The values with spin–orbit coupling rest on a further run, with no atom moved and the spins started along c. All the others leave it out.", "Nearly all the compounds of Ra from which the hull is built are copies of like elements' compounds, so a missing competing phase is likelier than usual.", "The magnetic orders were compared without spin–orbit coupling, which is strong on Ru, and can change which is lowest."], "caution": "Some of these results are doubtful; see the notes after them.", "values": {"magnetic_order": "antiferromagnetic", "kind_of_order_is_decided_in_this_method": true, "net_moment_μB_per_formula_unit": 0.0, "site_moments_μB": {"Ru1": [1.22, -1.22], "Ru2": [1.39, -1.39, 1.36, -1.36], "O1": [0.1, -0.1, 0.04, -0.04], "O2": [0.2, -0.2]}, "with_spin_orbit": {"sizes_of_spin_moments_μB": {"Ru": {"from": 1.22, "to": 1.38}, "O": {"from": 0.04, "to": 0.2}}}, "without_it_on_the_same_k_points": {"sizes_of_spin_moments_μB": {"Ru": {"from": 1.22, "to": 1.39}, "O": {"from": 0.04, "to": 0.2}}}, "list_of_orders": [{"order": "the ground state's order (spins opposed in half of the Ru1–Ru2 pairs at 2.59 Å, 2/3 of the Ru1–Ru1 pairs at 5.97 Å and none of the Ru2–Ru2 pairs at 10.06 Å)", "energy_meV_per_magnetic_atom": -32}, {"order": "spins opposed in half of the Ru1–Ru2 pairs at 2.59 Å, none of the Ru1–Ru1 pairs at 5.97 Å and all of the Ru2–Ru2 pairs at 10.06 Å", "energy_meV_per_magnetic_atom": -27}, {"order": "spins opposed in all of the Ru1–Ru2 pairs at 2.59 Å, 2/3 of the Ru1–Ru1 pairs at 5.97 Å and none of the Ru2–Ru2 pairs at 10.06 Å", "energy_meV_per_magnetic_atom": -23}, {"order": "parallel spins (0.3 to 1.3 μB on Ru)", "energy_meV_per_magnetic_atom": 0}]}, "structure": {"cell": {"a": 5.976, "c": 15.271}, "sites": [["Ra", "2d", "1/3", "2/3", 0.0766], ["Ra", "2d", "1/3", "2/3", 0.3593], ["Ra", "2d", "1/3", "2/3", 0.7884], ["Ru", "1a", 0, 0, 0], ["Ru", "2c", 0, 0, 0.1727], ["O", "6i", 0.1515, 0.8485, 0.9199], ["O", "6i", 0.157, 0.843, 0.2347], ["Cl", "2d", "1/3", "2/3", 0.5768]], "relaxed_in": "r²SCAN", "starting_structure": "a guess, made by putting other elements into another crystal's structure, with its cell estimated from like compounds, by learned potentials and a fit to DFT's volumes"}, "ground_state": {"method": "r²SCAN", "program": "dft", "energy_above_hull_meV_per_atom": 7}, "notes_on_the_results": {"notes": ["By their coarse meshes of k-points, the list's energies can be several meV off.", "Spins are opposed in half of the Ru1–Ru2 pairs at 2.64 Å.", "This is the lowest state found from 15 collinear starts. The list's distances and energies, per Ru, are from rougher runs with fewer k-points, on the structure relaxed from parallel spins. With the two compared states relaxed and with the full k-points, this state lies 49 meV per Ru below the state that parallel spins led to. The list leaves out further states, from −14.1 up. In the list, the state at 0 is a metal.", "In its magnetic order, a distortion shifts atoms by up to 0.03 Å, which is averaged out in the structure that is given.", "Without a U, the gap in r²SCAN of a compound with moments on an open d shell can be several times too narrow."]}}